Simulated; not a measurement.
{"series": "Adsorption of CHx on bare monoclinic HfO₂(-111)", "what_changes": "the number of H", "about": "These values are gathered from the members' own records, and the series may have further members that aren't given here. A pair of members is compared in the methods that have both. The methods disagree on it if two put it in opposite orders, each by more than any stated margin, and it's otherwise too close to tell if one is within that margin. Signs are counted likewise. A percentage is null where the mean size is within the margin. Agreement between methods doesn't show that they're right.", "quantities": [{"quantity": "adsorption energy, in eV", "methods_and_checks": ["Plane-wave PAW DFT, with one adsorbate in a periodic slab's cell. A learned potential proposed the poses, r²SCAN+rVV10 relaxed the best, and the other functionals took its lowest structure, which they relaxed again on metals and left as it was elsewhere, so another form may be lower in them. Each value is for the lowest structure found in which the adsorbate stays whole, counted from the clean slab and the free adsorbate, and is negative for binding. A member that reacted in every start, or in effect in its lowest structure, is missing. Reactions weren't searched for and no barrier was calculated, so a member with no remark on a lower product may be only metastable too. Members can also differ in their cell, as each one's coverage shows, and unlike surfaces in their slab's thickness and in how fully they're ended."], "members": [{"member": "CH2", "note": "0.8 per nm²; C bonded to the surface's Hf at 2.30 Å, with 1 Hf–O bond of the slab opened; its class is unchecked against measurements", "r²SCAN+rVV10": -3.01, "rev-vdW-DF2": -3.17, "RPBE-D3": -2.99, "HSE06-D3": -3.26, "ωB97M-V": -3.25}, {"member": "CH3", "note": "0.8 per nm²; C bonded to the surface's Hf at 2.75 Å; its class is unchecked against measurements", "r²SCAN+rVV10": -0.52, "rev-vdW-DF2": -0.48, "RPBE-D3": -0.44, "HSE06-D3": -0.51, "ωB97M-V": -0.51}, {"member": "CH4", "note": "0.8 per nm²; H partly bonded to the surface's Hf at 2.59 Å", "r²SCAN+rVV10": -0.31, "rev-vdW-DF2": -0.22, "RPBE-D3": -0.22, "HSE06-D3": -0.31, "ωB97M-V": -0.31}], "agreement": {"margin": 0.05, "all methods": {"on_each_member's_sign": {"agree": 3, "disagree": 0}, "on_each_pair's_order": {"agree": 3, "disagree": 0}}, "rev-vdW-DF2 against r²SCAN+rVV10": {"on_each_member's_sign": {"agree": 3, "disagree": 0}, "on_each_pair's_order": {"agree": 3, "disagree": 0}, "mean_difference": -0.01, "mean_absolute_difference_as_percent_of_the_mean_size": 7.6, "mean_absolute_difference_in_changes_between_members_as_percent_of_their_mean_size": 9.3}, "RPBE-D3 against r²SCAN+rVV10": {"on_each_member's_sign": {"agree": 3, "disagree": 0}, "on_each_pair's_order": {"agree": 3, "disagree": 0}, "mean_difference": 0.0633, "mean_absolute_difference_as_percent_of_the_mean_size": 4.9, "mean_absolute_difference_in_changes_between_members_as_percent_of_their_mean_size": 2.6}, "HSE06-D3 against r²SCAN+rVV10": {"on_each_member's_sign": {"agree": 3, "disagree": 0}, "on_each_pair's_order": {"agree": 3, "disagree": 0}, "mean_difference": -0.08, "mean_absolute_difference_as_percent_of_the_mean_size": 6.8, "mean_absolute_difference_in_changes_between_members_as_percent_of_their_mean_size": 9.6}, "ωB97M-V against r²SCAN+rVV10": {"on_each_member's_sign": {"agree": 3, "disagree": 0}, "on_each_pair's_order": {"agree": 3, "disagree": 0}, "mean_difference": -0.0767, "mean_absolute_difference_as_percent_of_the_mean_size": 6.5, "mean_absolute_difference_in_changes_between_members_as_percent_of_their_mean_size": 9.3}}}]}